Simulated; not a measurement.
{"series": "Selective deposition: each precursor on a layer of SiMe₂(NMe₂)₂ [bis(dimethylamino)dimethylsilane] on amorphous TiO₂ with 4.1 OH per nm²", "what_changes": "the precursor", "about": "These values are gathered from the members' own records, and the series may have further members that aren't given here. A pair of members is compared in the methods that have both. The methods disagree on it if two put it in opposite orders, each by more than any stated margin, and it's otherwise too close to tell if one is within that margin. Signs are counted likewise. A percentage is null where the mean size is within the margin. Agreement between methods doesn't show that they're right.", "quantities": [{"quantity": "the whole precursor's adsorption energy on the full layer, in eV", "methods_and_checks": ["Plane-wave PAW DFT on slabs in the DFT code. Learned potentials proposed the structures, r²SCAN+rVV10 converged them, and any other method is a single point on those. Energies have no zero-point terms. Each member has the fastest of its searched reactions, by transition-state theory at 250 °C and 10 Pa, so the sort can change along the series. A product can fall back until its by-product leaves, or until a further step uses it up, which is assumed to take a second. An H atom that splits off an arriving molecule on a metal is assumed not to return. The layer is one packing in a small periodic cell, on an ideal slab, and a missing molecule repeats in every cell. A real layer has a range of gaps, and boundaries and dirt, and can spread aside to make room. A co-reactant can also change it, as by hydrolysing a silane's remaining ligands. So these numbers don't say whether a real film grows. No barrier in a layer has been checked against a measurement. Forty cases on layers were searched again, from another seed and with twice the effort. In r²SCAN+rVV10, 76 bound states moved by 0.06 eV on average (5% of the binding), and three were lower by 0.2 to 0.9 eV. 126 reactions' tops moved by 0.15 eV (13% of their mean distance from the gas's level): 12 were lower by 0.2 to 1.3 eV, and 14 higher by 0.2 to 1.0. So the fastest rate at 250 °C moved over a hundredfold on 17 of 75 faces. Both searches share their potentials and their rules for sites, and can miss the same path. These are calculated steps on ideal slabs, and no forecast of whether or where a film grows, even where the methods agree. A rule that we built on such steps called 22 of 50 published cases of selective deposition rightly (44%), where always saying “no selectivity” gets 25."], "members": [{"member": "Hf(NMe₂)₄ [tetrakis(dimethylamido)hafnium]", "r²SCAN+rVV10": -0.88, "rev-vdW-DF2": -0.75, "optB88-vdW": -1.16, "HSE06-D3(BJ)": -1.01}, {"member": "HfCl₄ [hafnium tetrachloride]", "r²SCAN+rVV10": -1.28, "rev-vdW-DF2": -0.91, "optB88-vdW": -1.22, "HSE06-D3(BJ)": -1.46}, {"member": "MoCl₅ [molybdenum pentachloride]", "note": "It's held by a transfer of charge, with no bond, and so this depends on its coverage.", "r²SCAN+rVV10": -0.91, "rev-vdW-DF2": -0.74, "optB88-vdW": -1.03, "HSE06-D3(BJ)": -0.88}, {"member": "MoO₂Cl₂ [dichlorodioxomolybdenum]", "r²SCAN+rVV10": -1.2, "rev-vdW-DF2": -0.89, "optB88-vdW": -1.18, "HSE06-D3(BJ)": -1.27}, {"member": "Ru(tmm)(CO)₃ [tricarbonyl(trimethylenemethane)ruthenium]", "r²SCAN+rVV10": -0.62, "rev-vdW-DF2": -0.5, "optB88-vdW": -0.79, "HSE06-D3(BJ)": -0.67}, {"member": "Ti(NMe₂)₄ [tetrakis(dimethylamido)titanium]", "r²SCAN+rVV10": -0.87, "rev-vdW-DF2": -0.77, "optB88-vdW": -1.16, "HSE06-D3(BJ)": -0.99}, {"member": "TiCl₄ [titanium tetrachloride]", "r²SCAN+rVV10": -0.58, "rev-vdW-DF2": -0.49, "optB88-vdW": -0.74, "HSE06-D3(BJ)": -0.76}]}, {"quantity": "the energy of the fastest reaction's top on the full layer, from the reactants, in eV", "methods_and_checks": ["Plane-wave PAW DFT on slabs in the DFT code. Learned potentials proposed the structures, r²SCAN+rVV10 converged them, and any other method is a single point on those. Energies have no zero-point terms. Each member has the fastest of its searched reactions, by transition-state theory at 250 °C and 10 Pa, so the sort can change along the series. A product can fall back until its by-product leaves, or until a further step uses it up, which is assumed to take a second. An H atom that splits off an arriving molecule on a metal is assumed not to return. The layer is one packing in a small periodic cell, on an ideal slab, and a missing molecule repeats in every cell. A real layer has a range of gaps, and boundaries and dirt, and can spread aside to make room. A co-reactant can also change it, as by hydrolysing a silane's remaining ligands. So these numbers don't say whether a real film grows. No barrier in a layer has been checked against a measurement. Forty cases on layers were searched again, from another seed and with twice the effort. In r²SCAN+rVV10, 76 bound states moved by 0.06 eV on average (5% of the binding), and three were lower by 0.2 to 0.9 eV. 126 reactions' tops moved by 0.15 eV (13% of their mean distance from the gas's level): 12 were lower by 0.2 to 1.3 eV, and 14 higher by 0.2 to 1.0. So the fastest rate at 250 °C moved over a hundredfold on 17 of 75 faces. Both searches share their potentials and their rules for sites, and can miss the same path. These are calculated steps on ideal slabs, and no forecast of whether or where a film grows, even where the methods agree. A rule that we built on such steps called 22 of 50 published cases of selective deposition rightly (44%), where always saying “no selectivity” gets 25."], "members": [{"member": "Hf(NMe₂)₄ [tetrakis(dimethylamido)hafnium]", "note": "O–H* + Hf(NMe₂)₄ → O–Hf(NMe₂)₃* + HNMe₂. Its top is a constrained structure, and no saddle. Somewhere on its path other bonds changed too, or an inhibitor was pushed up.", "r²SCAN+rVV10": -0.19, "rev-vdW-DF2": -0.04, "optB88-vdW": -0.48, "HSE06-D3(BJ)": -0.27}, {"member": "HfCl₄ [hafnium tetrachloride]", "note": "O–H* + HfCl₄ → O–HfCl₃* + HCl. Its top is a constrained structure, and no saddle. Somewhere on its path other bonds changed too, or an inhibitor was pushed up. Its products apart lie higher still.", "r²SCAN+rVV10": -0.65, "rev-vdW-DF2": -0.44, "optB88-vdW": -0.68, "HSE06-D3(BJ)": -0.8}, {"member": "MoCl₅ [molybdenum pentachloride]", "note": "O–H* + MoCl₅ → O–MoCl₄* + HCl. Somewhere on its path other bonds changed too, or an inhibitor was pushed up.", "r²SCAN+rVV10": -0.3, "rev-vdW-DF2": -0.06, "optB88-vdW": -0.33, "HSE06-D3(BJ)": -0.25}, {"member": "MoO₂Cl₂ [dichlorodioxomolybdenum]", "note": "O–H* + MoO₂Cl₂ → O–MoO₂Cl* + HCl. Somewhere on its path other bonds changed too, or an inhibitor was pushed up.", "r²SCAN+rVV10": 0.02, "rev-vdW-DF2": 0.21, "optB88-vdW": 0.03, "HSE06-D3(BJ)": -0.05}, {"member": "Ru(tmm)(CO)₃ [tricarbonyl(trimethylenemethane)ruthenium]", "note": "O–H* + Ru(tmm)(CO)₃ → O–Ru(CO)₃(tmm·H)*.", "r²SCAN+rVV10": 0.91, "rev-vdW-DF2": 1.03, "optB88-vdW": 0.7, "HSE06-D3(BJ)": 0.91}, {"member": "Ti(NMe₂)₄ [tetrakis(dimethylamido)titanium]", "note": "O–H* + Ti(NMe₂)₄ → O–Ti(NMe₂)₃* + HNMe₂.", "r²SCAN+rVV10": -0.51, "rev-vdW-DF2": -0.27, "optB88-vdW": -0.79, "HSE06-D3(BJ)": -0.47}, {"member": "TiCl₄ [titanium tetrachloride]", "note": "O–H* + TiCl₄ → O–TiCl₃* + HCl. Its top is a constrained structure, and no saddle. Somewhere on its path other bonds changed too, or an inhibitor was pushed up. Its products apart lie higher still.", "r²SCAN+rVV10": -0.21, "rev-vdW-DF2": -0.15, "optB88-vdW": -0.37, "HSE06-D3(BJ)": -0.4}]}, {"quantity": "the whole precursor's adsorption energy on the layer with one molecule missing, in eV", "methods_and_checks": ["Plane-wave PAW DFT on slabs in the DFT code. Learned potentials proposed the structures, r²SCAN+rVV10 converged them, and any other method is a single point on those. Energies have no zero-point terms. Each member has the fastest of its searched reactions, by transition-state theory at 250 °C and 10 Pa, so the sort can change along the series. A product can fall back until its by-product leaves, or until a further step uses it up, which is assumed to take a second. An H atom that splits off an arriving molecule on a metal is assumed not to return. The layer is one packing in a small periodic cell, on an ideal slab, and a missing molecule repeats in every cell. A real layer has a range of gaps, and boundaries and dirt, and can spread aside to make room. A co-reactant can also change it, as by hydrolysing a silane's remaining ligands. So these numbers don't say whether a real film grows. No barrier in a layer has been checked against a measurement. Forty cases on layers were searched again, from another seed and with twice the effort. In r²SCAN+rVV10, 76 bound states moved by 0.06 eV on average (5% of the binding), and three were lower by 0.2 to 0.9 eV. 126 reactions' tops moved by 0.15 eV (13% of their mean distance from the gas's level): 12 were lower by 0.2 to 1.3 eV, and 14 higher by 0.2 to 1.0. So the fastest rate at 250 °C moved over a hundredfold on 17 of 75 faces. Both searches share their potentials and their rules for sites, and can miss the same path. These are calculated steps on ideal slabs, and no forecast of whether or where a film grows, even where the methods agree. A rule that we built on such steps called 22 of 50 published cases of selective deposition rightly (44%), where always saying “no selectivity” gets 25."], "members": [{"member": "Hf(NMe₂)₄ [tetrakis(dimethylamido)hafnium]", "r²SCAN+rVV10": -2.03, "rev-vdW-DF2": -1.59, "optB88-vdW": -2.1, "HSE06-D3(BJ)": -2.0}, {"member": "HfCl₄ [hafnium tetrachloride]", "r²SCAN+rVV10": -1.71, "rev-vdW-DF2": -1.52, "optB88-vdW": -1.81, "HSE06-D3(BJ)": -2.05}, {"member": "MoCl₅ [molybdenum pentachloride]", "r²SCAN+rVV10": -1.54, "rev-vdW-DF2": -1.27, "optB88-vdW": -1.55, "HSE06-D3(BJ)": -1.65}, {"member": "MoO₂Cl₂ [dichlorodioxomolybdenum]", "r²SCAN+rVV10": -1.07, "rev-vdW-DF2": -0.83, "optB88-vdW": -1.04, "HSE06-D3(BJ)": -1.2}, {"member": "Ru(tmm)(CO)₃ [tricarbonyl(trimethylenemethane)ruthenium]", "r²SCAN+rVV10": -0.78, "rev-vdW-DF2": -0.61, "optB88-vdW": -0.94, "HSE06-D3(BJ)": -0.88, "ωB97M-V": -0.87}, {"member": "Ti(NMe₂)₄ [tetrakis(dimethylamido)titanium]", "r²SCAN+rVV10": -1.61, "rev-vdW-DF2": -1.23, "optB88-vdW": -1.72, "HSE06-D3(BJ)": -1.63}, {"member": "TiCl₄ [titanium tetrachloride]", "r²SCAN+rVV10": -1.05, "rev-vdW-DF2": -0.84, "optB88-vdW": -1.08, "HSE06-D3(BJ)": -1.25}]}, {"quantity": "the energy of the fastest reaction's top on the layer with one molecule missing, from the reactants, in eV", "methods_and_checks": ["Plane-wave PAW DFT on slabs in the DFT code. Learned potentials proposed the structures, r²SCAN+rVV10 converged them, and any other method is a single point on those. Energies have no zero-point terms. Each member has the fastest of its searched reactions, by transition-state theory at 250 °C and 10 Pa, so the sort can change along the series. A product can fall back until its by-product leaves, or until a further step uses it up, which is assumed to take a second. An H atom that splits off an arriving molecule on a metal is assumed not to return. The layer is one packing in a small periodic cell, on an ideal slab, and a missing molecule repeats in every cell. A real layer has a range of gaps, and boundaries and dirt, and can spread aside to make room. A co-reactant can also change it, as by hydrolysing a silane's remaining ligands. So these numbers don't say whether a real film grows. No barrier in a layer has been checked against a measurement. Forty cases on layers were searched again, from another seed and with twice the effort. In r²SCAN+rVV10, 76 bound states moved by 0.06 eV on average (5% of the binding), and three were lower by 0.2 to 0.9 eV. 126 reactions' tops moved by 0.15 eV (13% of their mean distance from the gas's level): 12 were lower by 0.2 to 1.3 eV, and 14 higher by 0.2 to 1.0. So the fastest rate at 250 °C moved over a hundredfold on 17 of 75 faces. Both searches share their potentials and their rules for sites, and can miss the same path. These are calculated steps on ideal slabs, and no forecast of whether or where a film grows, even where the methods agree. A rule that we built on such steps called 22 of 50 published cases of selective deposition rightly (44%), where always saying “no selectivity” gets 25."], "members": [{"member": "Hf(NMe₂)₄ [tetrakis(dimethylamido)hafnium]", "note": "O–H* + Hf(NMe₂)₄ → O–Hf(NMe₂)₃* + HNMe₂.", "r²SCAN+rVV10": -1.18, "rev-vdW-DF2": -0.91, "optB88-vdW": -1.4, "HSE06-D3(BJ)": -1.24}, {"member": "HfCl₄ [hafnium tetrachloride]", "note": "O–H* + HfCl₄ → O–HfCl₃* + HCl. Its top is a constrained structure, and no saddle. Somewhere on its path other bonds changed too, or an inhibitor was pushed up.", "r²SCAN+rVV10": -1.35, "rev-vdW-DF2": -1.17, "optB88-vdW": -1.41, "HSE06-D3(BJ)": -1.55}, {"member": "MoCl₅ [molybdenum pentachloride]", "note": "O–H* + MoCl₅ → O–MoCl₄* + HCl. Somewhere on its path other bonds changed too, or an inhibitor was pushed up.", "r²SCAN+rVV10": -0.48, "rev-vdW-DF2": -0.36, "optB88-vdW": -0.59, "HSE06-D3(BJ)": -0.61}, {"member": "MoO₂Cl₂ [dichlorodioxomolybdenum]", "note": "O–H* + MoO₂Cl₂ → O–MoO₂Cl* + HCl.", "r²SCAN+rVV10": -0.2, "rev-vdW-DF2": -0.06, "optB88-vdW": -0.23, "HSE06-D3(BJ)": -0.33}, {"member": "Ru(tmm)(CO)₃ [tricarbonyl(trimethylenemethane)ruthenium]", "note": "O–H* + Ru(tmm)(CO)₃ → O–Ru(CO)₃(tmm·H)*.", "r²SCAN+rVV10": 0.42, "rev-vdW-DF2": 0.48, "optB88-vdW": 0.18, "HSE06-D3(BJ)": 0.4, "ωB97M-V": 0.6}, {"member": "Ti(NMe₂)₄ [tetrakis(dimethylamido)titanium]", "note": "O–H* + Ti(NMe₂)₄ → O–Ti(NMe₂)₃* + HNMe₂.", "r²SCAN+rVV10": -0.83, "rev-vdW-DF2": -0.59, "optB88-vdW": -1.07, "HSE06-D3(BJ)": -0.86}, {"member": "TiCl₄ [titanium tetrachloride]", "note": "O–H* + TiCl₄ → O–TiCl₃* + HCl. Somewhere on its path other bonds changed too, or an inhibitor was pushed up.", "r²SCAN+rVV10": -0.47, "rev-vdW-DF2": -0.36, "optB88-vdW": -0.58, "HSE06-D3(BJ)": -0.75}]}]}